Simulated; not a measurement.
{"material": "Im-3m W(110) on Cmc2₁ Si₂N₂O(110)", "family": "metals on semiconductors and insulators", "design": {"substrate": "Si2N2O", "film": "W", "fit": 1}, "method": "One abrupt interface between two stoichiometric slabs in vacuum, at 0 K, with the film strained to the substrate. Indices are on the axes of each space group's standard setting. Each crystal was relaxed beforehand in r²SCAN+rVV10 in VASP. The learned potential PET-MAD ranked its faces and endings, and with D3 chose the arrangement, and but for magnetic metals and some other magnets set the film's thinning and inner displacements and each slab's far face, which DFT holds as they are. r²SCAN+rVV10 in our DFT code (PAW, 480 eV, dipole correction) relaxed up to 6 Å on each side of the interface, and the same atoms of each slab alone, for up to three pairs of endings. The values are those of the pair with the highest work of separation less the cost of its two cuts, which is the potential's less what the bare slabs gain in DFT. Band edges are those of the unstrained bulk crystals in HSE06, plus any spin–orbit shift from r²SCAN in VASP, lined up by the atoms' potentials in each slab's middle, and followed to the interface along any field there.", "check_against_measurements": {"summary": "The barriers were compared with published measurements on 249 pairs, whatever face was measured and with a pair's two barriers related by its measured gap, and were 0.45 eV off for electrons and 0.53 for holes (root mean square), with the largest misses on wide gaps. Their differences between two substrates under one metal beat predicting none, though for electrons only narrowly without the gaps of over 5 eV, but those between two metals on one substrate didn't: they were 0.44 eV off against 0.38, though 70% of those measured at 0.2 eV or more had the right sign. The works were compared with those of 62 pairs, mostly from liquid drops on ceramics or glass and then raised by 28% (the median by which the solid metals' calculated surface energies exceed their liquids' measured surface tensions), and were 0.76 J/m² too high on average, most of all on nitrides, SiC and diamond, and their differences were worse than predicting none (1.04 against 0.54 J/m²). The dipole is unchecked. Where two metals' barriers were calculated to differ by 0.65 eV or more, the measured difference was typically a third of that, so a ranking of metals is the calculation's, and may not hold in real contacts. The 25 electron barriers that were calculated at 0.6 eV or less, with 1.5 eV or more for holes, were 0.5 eV too low on average. About a fifth of the library was added after this comparison: most of its magnets, ordered alloys and semimetals, every crystal of over 24 atoms, and those with Pr, Nd or a noble gas. Eleven electron barriers with those metals, seven of them Cr's, were then 0.77 eV off, or 0.43 without Cr on BN, which was 2.2 eV too low. Three more were stopped unfinished.", "properties": {"electron barrier": {"bar": "missed, with an error in a change of substrate of 0.63 eV, against a bar of 0.40 and 1.31 for predicting no change", "least_change_taken_as_resolved": "0.65 eV"}, "hole barrier": {"bar": "missed, with an error in a change of substrate of 0.80 eV, against a bar of 0.40 and 1.71 for predicting no change", "least_change_taken_as_resolved": "0.8 eV"}}, "failed": {"a barrier's change between two metals on one substrate": "an error of 0.44 eV, against a bar of 0.40 and 0.38 for predicting no change", "work of separation": "an error in a change of 1.04 J/m², against a bar of 0.45 and 0.54 for predicting no change"}}, "warnings": ["Nothing tests how far the two crystals would react in time, or whether this interface could be grown. Other faces, endings or oxygen contents can give very different values."], "caution": "Some of these results are doubtful; see the notes after them.", "substrate": {"formula": "Si2N2O", "space_group": "Cmc2_1", "lattice_lengths_A": [8.874, 5.489, 4.849], "face": "(110)", "cells_in_the_ending": 1, "outer_planes_before_relaxing": "SiN, O at 0.6 Å, N at 1.2 Å, Si₂ at 1.6 Å", "on_the_relaxed_bare_face": "each element's outermost atom lies at a depth of 0.0 Å for N, 0.4 Å for Si and 0.5 Å for O", "hse06_gap_eV": 6.65, "r2scan_rvv10_gap_without_spin_orbit_coupling_eV": 5.54, "spin_orbit_coupling_included": false, "bare_ionisation_energy_eV": 7.83, "bare_electron_affinity_eV": 1.18}, "film": {"formula": "W", "space_group": "Im-3m", "lattice_lengths_A": [3.159, 3.159, 3.159], "face": "(110)", "cells_in_the_ending": 1, "outer_planes_before_relaxing": "W, W at 2.2 Å", "note": "The lattice lengths are the unstrained crystal's, and the bare levels the strained film's.", "bare_work_function_eV": 5.01}, "fit": "11 cells of W(110) on 3 of Si₂N₂O(110), with [1-13] along [1-10], in 75.9 Å² and 186 atoms; the film is strained by −0.4% and −1.8% in the plane and +1.0% along its normal", "values": {"electron_barrier_eV": 3.57, "hole_barrier_eV": 3.08, "work_of_separation_J_per_m2": 2.41, "shortest_distance_across_A": 2.22, "interface_dipole_eV": 0.26}, "standard_errors": {}, "definitions": {"electron_barrier_eV": "The substrate's conduction edge less the Fermi level.", "hole_barrier_eV": "The Fermi level less the substrate's valence edge.", "work_of_separation_J_per_m2": "The energy to part the interface into two relaxed slabs, with the film still strained.", "shortest_distance_across_A": "The shortest distance between an atom of the substrate and one of the film.", "interface_dipole_eV": "How far joining raises the film's levels against the substrate's, from where a common vacuum level puts them."}, "search": ["the learned potential PET-MAD, with D3's dispersion, relaxed 32 placings, and has a work of separation of 2.40 J/m² for this one", "Si₂N₂O ends, before relaxing and in one cell of its face, in SiN, O at 0.6 Å, N at 1.2 Å, Si₂ at 1.6 Å"], "other_endings": [], "bonding": "shortest distance across 2.22 Å (W–N, the film's atom first); contacts within 1.17 times their covalent radii and 0.7 Å of both atoms' shortest: W–N 7.9 per nm² at 2.22–2.57 Å, W–Si 9.2 per nm² at 2.41–2.86 Å, W–O 1.3 per nm² at 2.54 Å", "structure": {"cell_A": [[0.0, 5.217, 0.0], [-14.547, 0.0, 0.0], [0.0, 0.0, 44.8]], "symbols": "N Si O N Si Si N O Si N N Si O N Si Si N O Si N N Si O N Si Si N O Si N N Si O N Si Si N O Si N N Si O N Si Si N O Si N N Si O N Si Si N O Si N N Si O N Si Si N O Si N N Si O N Si Si N O Si N N Si O N Si Si N O Si N N Si O N Si Si N O Si N N Si O N Si Si N O Si N N Si O N Si Si N O Si N W W W W W W W W W W W W W W W W W W W W W W W W W W W W W W W W W W W W W W W W W W W W W W W W W W W W W W W W W W W W W W W W W W", "substrate_atoms": 120, "positions_from_the_learned_potential_A": [[-8.97, 2.26, 7.27], [-7.47, 2.62, 7.69], [-6.88, 4.1, 7.8], [-6.52, 1.46, 8.43], [-4.82, 1.68, 8.67], [-7.27, 0.01, 8.95], [-8.95, 0.19, 9.24], [-9.48, 2.77, 9.91], [-4.85, 4.31, 10.36], [-6.53, 4.71, 10.41], [-8.95, 4.51, 11.89], [-7.28, 4.88, 11.96], [-7.02, 1.17, 12.49], [-6.52, 3.77, 13.05], [-4.85, 4.01, 13.37], [-7.27, 2.33, 13.6], [-8.95, 2.56, 13.92], [-9.44, 5.16, 14.48], [-4.85, 1.45, 15.02], [-6.52, 1.84, 15.08], [-8.95, 1.61, 16.56], [-7.27, 1.99, 16.62], [-7.02, 3.5, 17.16], [-6.52, 0.89, 17.72], [-4.85, 1.12, 18.03], [-7.27, 4.66, 18.27], [-8.95, 4.89, 18.59], [-9.44, 2.27, 19.15], [-4.85, 3.79, 19.68], [-6.52, 4.2, 19.78], [-8.93, 3.88, 21.21], [-7.28, 4.32, 21.33], [-7.18, 0.63, 21.91], [-6.5, 3.21, 22.43], [-4.81, 3.35, 22.68], [-7.3, 1.79, 23.05], [-8.91, 2.27, 23.49], [-9.59, 4.94, 23.55], [-4.8, 0.83, 24.32], [-6.49, 1.15, 24.45], [-4.12, 2.26, 7.27], [-2.62, 2.62, 7.69], [-2.03, 4.1, 7.8], [-1.67, 1.46, 8.43], [-14.52, 1.68, 8.67], [-2.42, 0.01, 8.95], [-4.1, 0.19, 9.24], [-4.63, 2.77, 9.91], [-0.0, 4.31, 10.36], [-1.68, 4.71, 10.41], [-4.1, 4.51, 11.89], [-2.43, 4.88, 11.96], [-2.17, 1.17, 12.49], [-1.68, 3.77, 13.05], [-0.0, 4.01, 13.37], [-2.43, 2.33, 13.6], [-4.1, 2.56, 13.92], [-4.59, 5.16, 14.48], [-0.0, 1.45, 15.02], [-1.68, 1.84, 15.08], [-4.1, 1.61, 16.56], [-2.43, 1.99, 16.62], [-2.17, 3.5, 17.16], [-1.68, 0.89, 17.72], [-0.0, 1.12, 18.03], [-2.43, 4.66, 18.27], [-4.1, 4.89, 18.59], [-4.59, 2.27, 19.15], [-0.01, 3.78, 19.66], [-1.68, 4.14, 19.74], [-4.1, 3.93, 21.23], [-2.41, 4.26, 21.3], [-2.1, 0.53, 21.85], [-1.69, 3.13, 22.38], [-0.0, 3.29, 22.6], [-2.37, 1.66, 22.99], [-4.08, 1.87, 23.13], [-4.49, 4.45, 23.89], [-14.46, 0.7, 24.2], [-1.63, 1.08, 24.44], [-13.82, 2.26, 7.27], [-12.32, 2.62, 7.69], [-11.73, 4.1, 7.8], [-11.37, 1.46, 8.43], [-9.67, 1.68, 8.67], [-12.12, 0.01, 8.95], [-13.8, 0.19, 9.24], [-14.33, 2.77, 9.91], [-9.7, 4.31, 10.36], [-11.38, 4.71, 10.41], [-13.8, 4.51, 11.89], [-12.13, 4.88, 11.96], [-11.87, 1.17, 12.49], [-11.37, 3.77, 13.05], [-9.7, 4.01, 13.37], [-12.12, 2.33, 13.6], [-13.8, 2.56, 13.92], [-14.29, 5.16, 14.48], [-9.7, 1.45, 15.02], [-11.37, 1.84, 15.08], [-13.8, 1.61, 16.56], [-12.12, 1.99, 16.62], [-11.87, 3.5, 17.16], [-11.37, 0.89, 17.72], [-9.7, 1.12, 18.03], [-12.12, 4.66, 18.27], [-13.8, 4.89, 18.59], [-14.29, 2.27, 19.15], [-9.69, 3.78, 19.68], [-11.37, 4.18, 19.74], [-13.8, 3.94, 21.19], [-12.12, 4.33, 21.27], [-11.79, 0.6, 21.85], [-11.38, 3.22, 22.35], [-9.73, 3.58, 22.7], [-12.14, 1.79, 22.9], [-13.85, 1.8, 23.01], [-14.17, 4.35, 23.8], [-9.83, 1.11, 24.4], [-11.51, 1.56, 24.48], [-2.56, 0.18, 37.53], [-1.9, 3.98, 35.35], [-2.56, 0.18, 33.11], [-1.9, 3.99, 30.86], [-2.57, 0.21, 28.59], [-1.92, 4.0, 26.5], [-5.21, 0.66, 37.53], [-4.55, 4.45, 35.35], [-5.21, 0.66, 33.11], [-4.55, 4.45, 30.85], [-5.2, 0.65, 28.57], [-4.52, 4.37, 26.38], [-3.89, 3.03, 37.53], [-3.22, 1.61, 35.35], [-3.89, 3.03, 33.11], [-3.23, 1.61, 30.85], [-3.9, 3.03, 28.6], [-3.21, 1.57, 26.31], [-7.85, 1.13, 37.53], [-7.19, 4.93, 35.35], [-7.85, 1.13, 33.11], [-7.18, 4.92, 30.85], [-7.83, 1.12, 28.59], [-7.18, 4.95, 26.29], [-6.53, 3.5, 37.53], [-5.87, 2.08, 35.35], [-6.53, 3.5, 33.11], [-5.87, 2.08, 30.85], [-6.52, 3.5, 28.58], [-5.88, 2.07, 26.36], [-10.5, 1.6, 37.53], [-9.84, 0.18, 35.35], [-10.5, 1.61, 33.11], [-9.83, 0.18, 30.86], [-10.51, 1.59, 28.6], [-9.79, 0.04, 26.58], [-9.18, 3.98, 37.53], [-8.51, 2.55, 35.35], [-9.18, 3.98, 33.11], [-8.51, 2.54, 30.85], [-9.16, 3.93, 28.65], [-8.55, 2.56, 26.41], [-13.14, 2.08, 37.53], [-12.48, 0.66, 35.35], [-13.14, 2.08, 33.11], [-12.48, 0.66, 30.85], [-13.14, 2.1, 28.58], [-12.5, 0.69, 26.28], [-11.82, 4.45, 37.53], [-11.16, 3.03, 35.35], [-11.82, 4.45, 33.11], [-11.16, 3.02, 30.85], [-11.84, 4.45, 28.6], [-11.17, 2.96, 26.34], [-1.24, 2.55, 37.53], [-0.58, 1.13, 35.35], [-1.24, 2.56, 33.11], [-0.58, 1.14, 30.86], [-1.25, 2.59, 28.63], [-0.58, 1.25, 26.44], [-14.47, 4.92, 37.53], [-13.8, 3.5, 35.35], [-14.47, 4.93, 33.11], [-13.8, 3.51, 30.86], [-14.45, 4.95, 28.61], [-13.83, 3.61, 26.4]], "relaxed_positions_A": [[-8.97, 2.26, 7.27], [-7.47, 2.62, 7.69], [-6.88, 4.1, 7.8], [-6.52, 1.46, 8.43], [-4.82, 1.68, 8.67], [-7.27, 0.01, 8.95], [-8.95, 0.19, 9.24], [-9.48, 2.77, 9.91], [-4.85, 4.31, 10.36], [-6.53, 4.71, 10.41], [-8.95, 4.51, 11.89], [-7.28, 4.88, 11.96], [-7.02, 1.17, 12.49], [-6.52, 3.77, 13.05], [-4.85, 4.01, 13.37], [-7.27, 2.33, 13.6], [-8.95, 2.56, 13.92], [-9.44, 5.16, 14.48], [-4.85, 1.45, 15.02], [-6.52, 1.84, 15.08], [-8.95, 1.61, 16.56], [-7.27, 1.99, 16.62], [-7.02, 3.5, 17.16], [-6.52, 0.89, 17.72], [-4.85, 1.12, 18.03], [-7.27, 4.66, 18.27], [-8.95, 4.89, 18.59], [-9.44, 2.27, 19.15], [-4.85, 3.79, 19.69], [-6.52, 4.2, 19.78], [-8.92, 3.86, 21.21], [-7.27, 4.32, 21.34], [-7.17, 0.63, 21.92], [-6.5, 3.21, 22.44], [-4.81, 3.37, 22.69], [-7.29, 1.78, 23.07], [-8.9, 2.27, 23.53], [-9.59, 4.95, 23.5], [-4.77, 0.85, 24.33], [-6.48, 1.13, 24.48], [-4.12, 2.26, 7.27], [-2.62, 2.62, 7.69], [-2.03, 4.1, 7.8], [-1.67, 1.46, 8.43], [-14.52, 1.68, 8.67], [-2.42, 0.01, 8.95], [-4.1, 0.19, 9.24], [-4.63, 2.77, 9.91], [-0.0, 4.31, 10.36], [-1.68, 4.71, 10.41], [-4.1, 4.51, 11.89], [-2.43, 4.88, 11.96], [-2.17, 1.17, 12.49], [-1.68, 3.77, 13.05], [-0.0, 4.01, 13.37], [-2.43, 2.33, 13.6], [-4.1, 2.56, 13.92], [-4.59, 5.16, 14.48], [-0.0, 1.45, 15.02], [-1.68, 1.84, 15.08], [-4.1, 1.61, 16.56], [-2.43, 1.99, 16.62], [-2.17, 3.5, 17.16], [-1.68, 0.89, 17.72], [-0.0, 1.12, 18.03], [-2.43, 4.66, 18.27], [-4.1, 4.89, 18.59], [-4.59, 2.27, 19.15], [-0.0, 3.78, 19.66], [-1.68, 4.15, 19.74], [-4.1, 3.95, 21.23], [-2.41, 4.28, 21.3], [-2.08, 0.54, 21.85], [-1.68, 3.14, 22.38], [0.0, 3.31, 22.6], [-2.37, 1.67, 22.99], [-4.08, 1.89, 23.14], [-4.48, 4.48, 23.89], [-14.46, 0.72, 24.2], [-1.61, 1.14, 24.45], [-13.82, 2.26, 7.27], [-12.32, 2.62, 7.69], [-11.73, 4.1, 7.8], [-11.37, 1.46, 8.43], [-9.67, 1.68, 8.67], [-12.12, 0.01, 8.95], [-13.8, 0.19, 9.24], [-14.33, 2.77, 9.91], [-9.7, 4.31, 10.36], [-11.38, 4.71, 10.41], [-13.8, 4.51, 11.89], [-12.13, 4.88, 11.96], [-11.87, 1.17, 12.49], [-11.37, 3.77, 13.05], [-9.7, 4.01, 13.37], [-12.12, 2.33, 13.6], [-13.8, 2.56, 13.92], [-14.29, 5.16, 14.48], [-9.7, 1.45, 15.02], [-11.37, 1.84, 15.08], [-13.8, 1.61, 16.56], [-12.12, 1.99, 16.62], [-11.87, 3.5, 17.16], [-11.37, 0.89, 17.72], [-9.7, 1.12, 18.03], [-12.12, 4.66, 18.27], [-13.8, 4.89, 18.59], [-14.29, 2.27, 19.15], [-9.69, 3.78, 19.68], [-11.36, 4.18, 19.74], [-13.79, 3.95, 21.19], [-12.12, 4.33, 21.28], [-11.79, 0.58, 21.88], [-11.37, 3.21, 22.34], [-9.72, 3.56, 22.7], [-12.13, 1.79, 22.92], [-13.84, 1.82, 23.02], [-14.18, 4.36, 23.8], [-9.82, 1.07, 24.42], [-11.49, 1.59, 24.51], [-2.59, 0.18, 37.58], [-1.92, 3.98, 35.4], [-2.59, 0.19, 33.16], [-1.93, 3.99, 30.91], [-2.59, 0.2, 28.63], [-1.94, 3.99, 26.54], [-5.23, 0.66, 37.58], [-4.57, 4.45, 35.4], [-5.23, 0.66, 33.16], [-4.57, 4.46, 30.9], [-5.23, 0.66, 28.61], [-4.55, 4.36, 26.43], [-3.91, 3.03, 37.58], [-3.25, 1.61, 35.4], [-3.91, 3.03, 33.16], [-3.25, 1.61, 30.9], [-3.93, 3.03, 28.64], [-3.26, 1.56, 26.37], [-7.88, 1.13, 37.58], [-7.21, 4.93, 35.4], [-7.88, 1.14, 33.16], [-7.21, 4.93, 30.9], [-7.86, 1.13, 28.63], [-7.22, 4.95, 26.32], [-6.55, 3.5, 37.58], [-5.89, 2.08, 35.4], [-6.55, 3.51, 33.16], [-5.89, 2.08, 30.9], [-6.56, 3.51, 28.63], [-5.91, 2.07, 26.4], [-10.52, 1.61, 37.58], [-9.86, 0.19, 35.4], [-10.52, 1.61, 33.16], [-9.86, 0.19, 30.91], [-10.54, 1.61, 28.65], [-9.83, 0.09, 26.62], [-9.2, 3.98, 37.58], [-8.54, 2.56, 35.4], [-9.2, 3.98, 33.16], [-8.54, 2.55, 30.91], [-9.19, 3.94, 28.68], [-8.56, 2.58, 26.46], [-13.17, 2.08, 37.58], [-12.5, 0.66, 35.4], [-13.17, 2.08, 33.16], [-12.51, 0.66, 30.9], [-13.17, 2.1, 28.61], [-12.53, 0.71, 26.32], [-11.84, 4.45, 37.58], [-11.18, 3.03, 35.4], [-11.84, 4.46, 33.16], [-11.19, 3.03, 30.9], [-11.85, 4.46, 28.66], [-11.2, 3.0, 26.37], [-1.26, 2.56, 37.58], [-0.6, 1.13, 35.4], [-1.26, 2.56, 33.16], [-0.6, 1.14, 30.91], [-1.28, 2.58, 28.66], [-0.64, 1.22, 26.46], [-14.49, 4.93, 37.58], [-13.83, 3.51, 35.4], [-14.49, 4.93, 33.16], [-13.83, 3.51, 30.9], [-14.47, 4.95, 28.65], [-13.84, 3.6, 26.44]], "largest_force_eV_per_A": 0.047}, "notes_on_the_results": {"known_limit": "Against measurements of liquid metals on crystals with a gap, this method's works of separation did worse than predicting no change. They are those of ideal, clean faces, and can be many times the measured ones, above all on diamond, SiC and nitrides. "}, "run_times": ["structure search with the learned potential PET-MAD and D3 (186 atoms): 340 s on 16 vCPUs (AMD EPYC).", "r²SCAN+rVV10 potentials and edges of a bulk crystal in our DFT code (10 atoms): 12 s on 16 vCPUs (AMD EPYC).", "HSE06 band edges of a bulk crystal in our DFT code (10 atoms): 7 s on 16 vCPUs (AMD EPYC).", "r²SCAN+rVV10 relaxation of a slab in our DFT code, 3 runs (66 to 186 atoms): 79 to 553 s each on 16 vCPUs (AMD EPYC, Intel Xeon).", "r²SCAN+rVV10 single point of a slab in our DFT code, 3 runs (66 to 186 atoms): 48 to 366 s each on 16 vCPUs (AMD EPYC, Intel Xeon)."]}